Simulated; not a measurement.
{"series": "Ordered monolayers: R = dodecyl; hydroxylated rutile SnO₂(110), with 4.7 terminal OH and 4.7 bridging OH per nm²; 3.11 molecules per nm²", "what_changes": "the head", "about": "These values are gathered from the members' own records, and the series may have further members that aren't given here. A pair of members is compared in the methods that have both. The methods disagree on it if two put it in opposite orders, each by more than any stated margin, and it's otherwise too close to tell if one is within that margin. Signs are counted likewise. A percentage is null where the mean size is within the margin. Agreement between methods doesn't show that they're right.", "quantities": [{"quantity": "the energy of the equation, per molecule, in eV", "methods_and_checks": ["Plane-wave PAW DFT in VASP 6.6.1, at 0 K with no vibrations. rev-vdW-DF2 relaxed the structures, and r²SCAN+rVV10, optB88-vdW and BEEF-vdW are single points on those. These calculations missed our marks against measured monolayers, as their changes of work function are off by 69 to 87%, mostly too negative, and their energies are unchecked. A second, harder search of 55 random layers found a packing over 0.1 eV lower for 3 of them, by up to 0.3 eV (16%). It moved their changes of work function, which depend strongly on the packing, by about 0.14 eV (12%) on average, and by up to 1.6 eV."], "members": [{"member": "O–H* + R–Si(OH)₃ → O–Si(OH)₂R* + H₂O", "rev-vdW-DF2": -1.4, "r²SCAN+rVV10": -1.47, "optB88-vdW": -1.89, "BEEF-vdW": -1.02}, {"member": "O–H* + R–SiMe₂(NMe₂) → O–SiMe₂R* + HNMe₂", "note": "This layer is overcrowded: in rev-vdW-DF2 that of 2.33 per nm², at -1.49 eV a molecule, is lower even per area.", "rev-vdW-DF2": -1.1, "r²SCAN+rVV10": -1.21, "optB88-vdW": -1.63, "BEEF-vdW": -0.77}], "agreement": {"margin": 0.1, "all methods": {"on_each_member's_sign": {"agree": 2, "disagree": 0}, "on_each_pair's_order": {"agree": 1, "disagree": 0}}, "r²SCAN+rVV10 against rev-vdW-DF2": {"on_each_member's_sign": {"agree": 2, "disagree": 0}, "on_each_pair's_order": {"agree": 1, "disagree": 0}, "mean_difference": -0.09, "mean_absolute_difference_as_percent_of_the_mean_size": 7.2, "mean_absolute_difference_in_changes_between_members_as_percent_of_their_mean_size": 13.3}, "optB88-vdW against rev-vdW-DF2": {"on_each_member's_sign": {"agree": 2, "disagree": 0}, "on_each_pair's_order": {"agree": 1, "disagree": 0}, "mean_difference": -0.51, "mean_absolute_difference_as_percent_of_the_mean_size": 40.8, "mean_absolute_difference_in_changes_between_members_as_percent_of_their_mean_size": 13.3}, "BEEF-vdW against rev-vdW-DF2": {"on_each_member's_sign": {"agree": 2, "disagree": 0}, "on_each_pair's_order": {"agree": 1, "disagree": 0}, "mean_difference": 0.355, "mean_absolute_difference_as_percent_of_the_mean_size": 28.4, "mean_absolute_difference_in_changes_between_members_as_percent_of_their_mean_size": 16.7}}}, {"quantity": "the change of work function, in eV", "methods_and_checks": ["Plane-wave PAW DFT in VASP 6.6.1, at 0 K with no vibrations. rev-vdW-DF2 relaxed the structures, and r²SCAN+rVV10, optB88-vdW and BEEF-vdW are single points on those. These calculations missed our marks against measured monolayers, as their changes of work function are off by 69 to 87%, mostly too negative, and their energies are unchecked. A second, harder search of 55 random layers found a packing over 0.1 eV lower for 3 of them, by up to 0.3 eV (16%). It moved their changes of work function, which depend strongly on the packing, by about 0.14 eV (12%) on average, and by up to 1.6 eV."], "members": [{"member": "O–H* + R–Si(OH)₃ → O–Si(OH)₂R* + H₂O", "rev-vdW-DF2": 0.22, "r²SCAN+rVV10": 0.26, "optB88-vdW": 0.22, "BEEF-vdW": 0.23}, {"member": "O–H* + R–SiMe₂(NMe₂) → O–SiMe₂R* + HNMe₂", "note": "This layer is overcrowded: in rev-vdW-DF2 that of 2.33 per nm², at -1.49 eV a molecule, is lower even per area.", "rev-vdW-DF2": -0.37, "r²SCAN+rVV10": -0.33, "optB88-vdW": -0.37, "BEEF-vdW": -0.36}], "agreement": {"margin": 0.3, "all methods": {"on_each_member's_sign": {"agree": 1, "disagree": 0, "too_close_to_tell": 1}, "on_each_pair's_order": {"agree": 1, "disagree": 0}}, "r²SCAN+rVV10 against rev-vdW-DF2": {"on_each_member's_sign": {"agree": 1, "disagree": 0, "too_close_to_tell": 1}, "on_each_pair's_order": {"agree": 1, "disagree": 0}, "mean_difference": 0.04, "mean_absolute_difference_as_percent_of_the_mean_size": null, "mean_absolute_difference_in_changes_between_members_as_percent_of_their_mean_size": 0.0}, "optB88-vdW against rev-vdW-DF2": {"on_each_member's_sign": {"agree": 1, "disagree": 0, "too_close_to_tell": 1}, "on_each_pair's_order": {"agree": 1, "disagree": 0}, "mean_difference": 0.0, "mean_absolute_difference_as_percent_of_the_mean_size": null, "mean_absolute_difference_in_changes_between_members_as_percent_of_their_mean_size": 0.0}, "BEEF-vdW against rev-vdW-DF2": {"on_each_member's_sign": {"agree": 1, "disagree": 0, "too_close_to_tell": 1}, "on_each_pair's_order": {"agree": 1, "disagree": 0}, "mean_difference": 0.01, "mean_absolute_difference_as_percent_of_the_mean_size": null, "mean_absolute_difference_in_changes_between_members_as_percent_of_their_mean_size": 0.0}}}]}